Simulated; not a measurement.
{"film": "amorphous In–Zn oxide (In:Zn = 1:3)", "defect": "an oxygen vacancy", "series": "Oxygen vacancies in amorphous In–Zn oxide (In:Zn = 1:3), from site to site", "method": "Plane-wave PAW DFT in our DFT code, at the one k-point (¼, ¼, ¼) and at the film's own fixed lattice. r²SCAN found the structures, with the middle of a smooth cutoff at 330 eV in the searches and then at 540 eV. HSE06, DD-PBE0 and HISS are single points at those structures, at 510 eV. DD-PBE0 has 1/ε∞ = 0.252 of exact exchange, by the film's calculated ε∞, and HISS is a double range-separated hybrid. An even number of electrons was relaxed without spin, and then tested for a lower magnetic state in r²SCAN, but in the hybrids only at saddles with a narrow gap. \"HSE06, relaxed\" is no single point, but has each structure converged again in HSE06. At each charge DFT relaxed starting structures about the site, and for a full shell that stayed there a learned potential proposed more. The lowest form at the site was taken, which needn't be the lowest in the cell. Where hops were searched, it then settled, step by step, into any lower minimum that it reaches with its electrons kept, either over less than 0.2 eV or, if that minimum is no hop away, by a way no higher than its lowest hop. Values are for the settled form unless they say otherwise. A vacancy lies at that O site of the perfect film which is left over when all O are matched to those by the least movement, so it can move while trapped electrons stay on some of the same metals. An ionised one often settles at another site, and its main level then includes that move. Annealing, which wasn't done, would let an ionised one find lower sites and the glass close up further about it, and so raise its levels. A hop moves an O or H by over 1.5 Å to another site, or changes what an H is bonded to. It keeps any trapped electrons at every minimum and saddle on its way, and in r²SCAN has a barrier back of at least 0.15 eV. Its barrier is r²SCAN's highest saddle over the start, with no zero-point energy or correction for images. Where it has several, those within 0.1 eV of that one were tested too, and some lower ones, as where its prefactor is large. Its rate adds the waiting time over any of them that lengthens the wait by a quarter or more in some method. An untested one may still be the slowest. A rate is along that one way, and counts no time in any minimum but the start. A hop's end may fall further. A single hop may be undone, so these aren't the activation energies of diffusion. Climbing-image nudged elastic bands (NEBs) ran towards the likeliest neighbouring minima. A saddle was sought at each hump, and any that converged was relaxed down both sides, until saddles, or NEBs with no hump, joined the two ends, or a few rounds had run. The lowest hops found are given, with each sort of end in turn. Rates are from harmonic transition-state theory with quantum modes and no thermal expansion, times Skodje and Truhlar's tunnelling factor for a parabolic barrier. A prefactor is one saddle's rate divided by exp(−barrier/kT), so it includes the zero-point energy, which the barrier leaves out. Every method's rate has r²SCAN's prefactor, in which any other mode within 15 cm⁻¹ of zero counts as 15. The modes are the whole cell's, at the lower cutoff. Structures and charges are r²SCAN's. In, Ga and Zn count as bonded to O within 2.65, 2.35 and 2.5 Å, and to H within 2.45, 2.2 and 2.25. A bond to O is broken or made if it passes that by 0.15 Å on both sides. Coordinates are in Å from the O, the vacant site, the H or the middle of two H.", "film's_making": "The film is modelled by 7 cubic, periodic and stoichiometric cells of 153 atoms, with no surface and no hydrogen of their own. A learned potential cooled each from a melt, at 30 K/ps from 1,900 to 700 K, at no pressure. Most compositions were cooled more slowly, but those like this one then tend to crystallise. 3 more of this film's cells were dropped for beginning to crystallise. r²SCAN relaxed the cells to zero pressure, though a cube keeps a shear stress of about 1 GPa, and aged them: it put a vacancy (neutral, and +2) or a proton at each O, or a hydride beside each metal atom, relaxed, undid that and relaxed again, and kept any form that was over 0.04 eV lower with no O–O or metal–metal bond. A wider search can still find lower ones. A sputtered or ALD film isn't made so, and its structure may differ.", "known_errors": "At 34 sites r²SCAN's search was repeated with twice the effort and another seed. Of their 50 lowest barriers, 37 stayed within 0.05 eV. The rest moved by a median of 24%, and three several-fold, mostly as the defect began in another form. At the full cutoff and with opposite finite differences, 12 hops' r²SCAN prefactors moved by 0.08 of a decade (root mean square; 20%), but the harmonic approximation itself wasn't tested. Converged again in cells eight times as large, in r²SCAN at the lower cutoff, 61 barriers moved by 0.10 eV (root mean square; 12% of their mean), and most where the defect rearranges the film widely. Nine more had saddles whose filled level lay over r²SCAN's conduction edge or within 0.3 eV of it, and at least four of those ionised. Even with their electrons kept at the defect, the nine fell by 25% on average (17% in HSE06 at those structures), and two by over 75%. At the same structures, 31 r²SCAN barriers differed in VASP by 0.05 eV (root mean square; 6%). Against the RPA at the same structures, 36 barriers of defects with H were on average 12% lower in r²SCAN, and 7 to 8% in HSE06 and DD-PBE0, while HISS's scattered by 12%. For 24 of bare vacancies, the root mean square difference was 5% in HSE06 and DD-PBE0, 10% in r²SCAN and 14% in HISS. ", "lab_check": "We found no measured barrier or rate that is known to be this defect's, so these values are unchecked. Models of films' anneals and transistors' drift that were built on like calculations have missed their tests against measurements.", "cell": {"atoms": "In18 Zn54 O81", "side_Å": 12.36, "film's_density_g/cm³": 6.03}, "site": "cell 4, site 144 (Zn4), an O that was chosen at random, apart from its cell's others", "charges": [{"charge": "+2", "start": {"vacant_O_site_in_the_perfect_film": {"its_metals_(and_how_many_O_each_has)": "Zn at 1.90 Å (4 O), Zn at 1.96 Å (4 O), Zn at 1.99 Å (4 O), Zn at 2.05 Å (4 O)", "Bader_charge_e": -1.28, "electron's_potential_energy_over_the_mean_at_O_eV": -0.2}}, "search": "12 relaxations at neighbouring places, 51 NEBs and 64 saddles", "hops": [{"hop": "the vacancy moves", "saddles_on_the_way": 2, "at_the_highest": "a rearrangement on the way", "film's_change": {"furthest_move": "O by 2.74 Å", "move_over_0.5_Å": "6 O, 4 Zn and 1 In", "bonds_broken": "1 In–O and 8 Zn–O", "bonds_made": "1 In–O and 6 Zn–O"}, "saddle": {"its_unstable_mode_moves_most": "Zn", "moving_O's_metals": "Zn at 1.89 Å (3 O), Zn at 1.95 Å (4 O), Zn at 1.99 Å (4 O)", "imaginary_wavenumber_cm⁻¹": 66}, "end": {"metals_about_the_emptied_site": "Zn4"}, "end_over_the_start_eV": {"r²SCAN": -0.22, "HSE06": -0.27, "DD-PBE0": -0.26, "HISS": -0.27, "HSE06, relaxed": -0.27}, "barrier_eV": {"r²SCAN": 0.39, "HSE06": 0.39, "DD-PBE0": 0.39, "HISS": 0.45, "HSE06, relaxed": 0.38}, "barrier's_range_across_methods": {"eV": 0.08, "percent_of_their_mean": 19}, "zero-point_change_eV": -0.02, "other_saddles_that_slow_it": [{"over_r²SCAN's_highest_eV": {"r²SCAN": 0.0, "HSE06": 0.0, "DD-PBE0": 0.0, "HISS": -0.01}, "imaginary_wavenumber_cm⁻¹": 70, "zero-point_change_eV": -0.02, "prefactor_THz": {"100 °C": 2.8, "250 °C": 2.6, "400 °C": 2.6}}], "rates": {"100 °C": {"prefactor_THz": 9.6, "log10_of_the_rate_per_second": {"r²SCAN": 7.2, "HSE06": 7.1, "DD-PBE0": 7.0, "HISS": 6.3, "HSE06, relaxed": 7.2}, "range_in_decades": 0.9}, "250 °C": {"prefactor_THz": 9.0, "log10_of_the_rate_per_second": {"r²SCAN": 8.6, "HSE06": 8.6, "DD-PBE0": 8.5, "HISS": 8.0, "HSE06, relaxed": 8.7}, "range_in_decades": 0.6}, "400 °C": {"prefactor_THz": 8.8, "log10_of_the_rate_per_second": {"r²SCAN": 9.4, "HSE06": 9.4, "DD-PBE0": 9.3, "HISS": 9.0, "HSE06, relaxed": 9.5}, "range_in_decades": 0.5}}, "notes": ["Its rates count the other saddle given too, while the barrier and the prefactor beside them are those of r²SCAN's highest alone. A height over it is from single points at both saddles, as the search left them, with spin tested only at a narrow gap. Relaxed HSE06 takes HSE06's."]}, {"hop": "the vacancy moves", "saddles_on_the_way": 2, "film's_change": {"furthest_move": "O by 2.94 Å", "move_over_0.5_Å": "4 O and 3 Zn", "bonds_broken": "2 In–O and 4 Zn–O", "bonds_made": "4 Zn–O"}, "saddle": {"its_unstable_mode_moves_most": "O", "moving_O's_metals": "Zn at 1.83 Å (3 O), Zn at 1.91 Å (4 O), In at 2.19 Å (5 O)", "atoms_within_3.5_Å_of_the_moving_O_xyz": "O 0.00 0.00 0.00; Zn 1.81 -0.29 0.05; Zn -0.58 -0.60 -1.72; In -1.32 -0.04 1.75; O -1.92 1.81 0.48; Zn -0.39 2.72 -0.30; O -2.49 -0.68 -1.67; O -0.03 1.34 2.78; O -2.61 -1.56 1.01; O 2.46 -1.94 -0.74; O 0.28 -1.87 -2.76; Zn -3.09 1.00 -0.85; O 3.25 0.81 0.49", "imaginary_wavenumber_cm⁻¹": 67}, "end": {"metals_about_the_emptied_site": "In2Zn2"}, "end_over_the_start_eV": {"r²SCAN": -0.51, "HSE06": -0.57, "DD-PBE0": -0.58, "HISS": -0.69, "HSE06, relaxed": -0.57}, "barrier_eV": {"r²SCAN": 0.43, "HSE06": 0.43, "DD-PBE0": 0.43, "HISS": 0.46, "HSE06, relaxed": 0.43}, "barrier's_range_across_methods": {"eV": 0.03, "percent_of_their_mean": 7}, "zero-point_change_eV": -0.01, "rates": {"100 °C": {"prefactor_THz": 15.0, "log10_of_the_rate_per_second": {"r²SCAN": 7.4, "HSE06": 7.4, "DD-PBE0": 7.4, "HISS": 7.0, "HSE06, relaxed": 7.4}, "range_in_decades": 0.4}, "250 °C": {"prefactor_THz": 15.0, "log10_of_the_rate_per_second": {"r²SCAN": 9.1, "HSE06": 9.1, "DD-PBE0": 9.1, "HISS": 8.8, "HSE06, relaxed": 9.1}, "range_in_decades": 0.3}, "400 °C": {"prefactor_THz": 16.0, "log10_of_the_rate_per_second": {"r²SCAN": 10.0, "HSE06": 10.0, "DD-PBE0": 10.0, "HISS": 9.8, "HSE06, relaxed": 10.0}, "range_in_decades": 0.2}}}, {"hop": "the vacancy moves", "saddles_on_the_way": 5, "at_the_highest": "a rearrangement on the way", "film's_change": {"furthest_move": "O by 2.54 Å", "move_over_0.5_Å": "4 O, 6 Zn and 1 In", "bonds_broken": "3 In–O and 10 Zn–O", "bonds_made": "2 In–O and 10 Zn–O"}, "saddle": {"its_unstable_mode_moves_most": "Zn", "moving_O's_metals": "Zn at 1.86 Å (3 O), Zn at 2.04 Å (4 O), In at 2.16 Å (5 O)", "imaginary_wavenumber_cm⁻¹": 90}, "end": {"metals_about_the_emptied_site": "InZn3"}, "end_over_the_start_eV": {"r²SCAN": -1.61, "HSE06": -1.68, "DD-PBE0": -1.68, "HISS": -1.75, "HSE06, relaxed": -1.69}, "barrier_eV": {"r²SCAN": 0.55, "HSE06": 0.57, "DD-PBE0": 0.58, "HISS": 0.76, "HSE06, relaxed": 0.58}, "barrier's_range_across_methods": {"eV": 0.21, "percent_of_their_mean": 34}, "zero-point_change_eV": -0.05, "rates": {"100 °C": {"prefactor_THz": 25.0, "log10_of_the_rate_per_second": {"r²SCAN": 5.9, "HSE06": 5.6, "DD-PBE0": 5.6, "HISS": 3.1, "HSE06, relaxed": 5.6}, "range_in_decades": 2.8}, "250 °C": {"prefactor_THz": 20.0, "log10_of_the_rate_per_second": {"r²SCAN": 8.0, "HSE06": 7.8, "DD-PBE0": 7.7, "HISS": 6.0, "HSE06, relaxed": 7.8}, "range_in_decades": 2.0}, "400 °C": {"prefactor_THz": 19.0, "log10_of_the_rate_per_second": {"r²SCAN": 9.1, "HSE06": 9.0, "DD-PBE0": 8.9, "HISS": 7.6, "HSE06, relaxed": 9.0}, "range_in_decades": 1.6}}}]}, {"charge": "0", "start": {"vacant_O_site_in_the_perfect_film": {"its_metals_(and_how_many_O_each_has)": "Zn at 1.90 Å (4 O), Zn at 1.96 Å (4 O), Zn at 1.99 Å (4 O), Zn at 2.05 Å (4 O)", "Bader_charge_e": -1.28, "electron's_potential_energy_over_the_mean_at_O_eV": -0.2}, "trapped_electrons": {"of_the_highest_filled_level": "Zn with 3 O has 17% (and gains 0.45 e), Zn with 3 O has 14% (and gains 0.45 e), Zn with 3 O has 10% (and gains 0.26 e)", "closest_of_those_metals": "Zn–Zn at 2.51 Å, against 2.98 in the perfect film"}}, "search": "13 relaxations at neighbouring places, 20 NEBs and 21 saddles", "ionising": "It can give electrons to the conduction band. In r²SCAN the lowest such way found has its top 1.30 eV over the start. That is only an upper bound, and has no rate, since the band lies well over its true edge at this k-point. That way is lower than any hop that was found at this charge, so in r²SCAN it would probably ionise first.", "hops": [{"hop": "the vacancy moves", "saddles_on_the_way": 1, "film's_change": {"furthest_move": "O by 2.63 Å", "move_over_0.5_Å": "1 O and 2 Zn", "bonds_broken": "2 In–O and 1 Zn–O", "bonds_made": "5 Zn–O"}, "saddle": {"its_unstable_mode_moves_most": "O", "moving_O's_metals": "Zn at 1.86 Å (3 O), Zn at 1.92 Å (4 O), In at 2.52 Å (6 O)", "atoms_within_3.5_Å_of_the_moving_O_xyz": "O 0.00 0.00 0.00; Zn -0.44 -1.79 -0.28; Zn -1.51 0.84 0.84; In 1.40 2.03 0.51; O 1.25 1.88 -1.72; O -0.61 2.57 1.12; In 2.02 -0.41 2.20; Zn -2.03 -0.91 -2.26; Zn 0.40 0.81 -3.04; O -1.57 0.09 2.76; O -1.26 -2.83 1.13; O 0.86 -3.14 -0.77", "imaginary_wavenumber_cm⁻¹": 238}, "end": {"trapped_electrons": {"of_the_highest_filled_level": "In with 4 O has 28% (and gains 0.82 e), In with 5 O has 8% (and gains 0.22 e)", "closest_of_those_metals": "In–In at 2.94 Å, against 3.20 in the perfect film"}, "metals_about_the_emptied_site": "In2Zn"}, "end_over_the_start_eV": {"r²SCAN": -0.23, "HSE06": -0.32, "DD-PBE0": -0.31, "HISS": -0.29, "HSE06, relaxed": -0.31}, "barrier's_range_across_methods": {"eV": 0.65, "percent_of_their_mean": 36}, "zero-point_change_eV": -0.06, "rates": {"100 °C": {"prefactor_THz": 330.0, "log10_of_the_rate_per_second": {"DD-PBE0": -9.8, "HISS": -15.2}, "range_in_decades": 5.4}, "250 °C": {"prefactor_THz": 270.0, "log10_of_the_rate_per_second": {"DD-PBE0": -2.9, "HISS": -6.8}, "range_in_decades": 3.8}, "400 °C": {"prefactor_THz": 250.0, "log10_of_the_rate_per_second": {"DD-PBE0": 0.9, "HISS": -2.1}, "range_in_decades": 3.0}}, "notes": ["At the saddle, in r²SCAN, HSE06 and relaxed HSE06, the highest filled level lies over the conduction edge or within 0.3 eV of it, so in a larger cell the band may take its electrons."]}]}], "note_on_the_runs": "A run of rough relaxations has up to four, with the time of all and the steps of the longest.", "run_times": ["rough r²SCAN relaxations of a search, in our DFT code, 7 runs (152 atoms): 69 to 355 s each on 8 vCPUs (AMD EPYC).", "rough r²SCAN bands, with their saddles and descents, in our DFT code, 71 runs (152 atoms): 81 to 2,442 s each on 8 vCPUs (AMD EPYC, Intel Xeon).", "r²SCAN saddle search and single point, in our DFT code, 5 runs (152 atoms): 164 to 209 s each on 8 vCPUs (AMD EPYC).", "single points in HSE06, DD-PBE0, HISS, with the search for lower states, in our DFT code, 8 runs (152 atoms): 33 to 98 s each on one H200.", "HSE06 saddle search and single point, in our DFT code, 4 runs (152 atoms): 22 to 24 s each on one H200.", "r²SCAN relaxation and single point, in our DFT code, 4 runs (152 atoms): 124 to 169 s each on 8 vCPUs (AMD EPYC).", "HSE06 relaxation and single point, in our DFT code, 4 runs (152 atoms): 17 to 21 s each on one H200.", "the whole cell's rough r²SCAN force constants, by finite differences, in our DFT code, 6 runs (152 atoms): 126 to 144 s each on one H200.", "the whole cell's rough r²SCAN force constants, by finite differences, in our DFT code, 2 runs (152 atoms): 2,670 to 4,098 s each on 16 vCPUs (AMD EPYC).", "single points in r²SCAN, HSE06, DD-PBE0, HISS, with the search for lower states, in our DFT code, 4 runs (152 atoms): 36 to 54 s each on one H100."]}